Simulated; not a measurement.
{"material": "I4/mcm Ni₂B(110) on Fd-3m Ge(111)", "family": "metals on semiconductors and insulators", "design": {"substrate": "Ge", "film": "Ni2B", "fit": 1}, "method": "One abrupt interface between two stoichiometric slabs in vacuum, at 0 K, with the film strained to the substrate. Indices are on the axes of each space group's standard setting. Each crystal was relaxed beforehand in r²SCAN+rVV10 in VASP. The learned potential PET-MAD ranked its faces and endings, and with D3 chose the arrangement, and but for magnetic metals and some other magnets set the film's thinning and inner displacements and each slab's far face, which DFT holds as they are. r²SCAN+rVV10 in our DFT code (PAW, 480 eV, dipole correction) relaxed up to 6 Å on each side of the interface, and the same atoms of each slab alone, for up to three pairs of endings. The values are those of the pair with the highest work of separation less the cost of its two cuts, which is the potential's less what the bare slabs gain in DFT. A bare slab of diamond, Si, Ge or SiC is then run again, as a single point, from parallel spins on its atoms that lack a fourth neighbour. If that lowers it by over 0.02 J/m², the joined cell is run from the same start. A cell that spin lowers by over 0.005 J/m², and leaves with a force of over 0.3 eV/Å, is relaxed again with it, and each cell's lowest state counts. That is done for the first pair of endings, and for any other that trails it by less than the first's bare slabs gain plus 0.15 J/m², and their ranking then counts each joined cell's gain too. Band edges are those of the unstrained bulk crystals in HSE06, plus any spin–orbit shift, lined up by the atoms' potentials in each slab's middle, and followed to the interface along any field there. The spin–orbit shifts of Ge are from r²SCAN in VASP.", "check_against_measurements": {"summary": "The barriers were compared with published measurements on 249 pairs, whatever face was measured and with a pair's two barriers related by its measured gap, and were 0.45 eV off for electrons and 0.53 for holes (root mean square), with the largest misses on wide gaps. Their differences between two substrates under one metal beat predicting none, though for electrons only narrowly without the gaps of over 5 eV, but those between two metals on one substrate didn't: they were 0.44 eV off against 0.38, though 70% of those measured at 0.2 eV or more had the right sign. The works were compared with those of 62 pairs, mostly from liquid drops on ceramics or glass and then raised by 28% (the median by which the solid metals' calculated surface energies exceed their liquids' measured surface tensions), and were 0.76 J/m² too high on average, most of all on nitrides, SiC and diamond, and their differences were worse than predicting none (1.04 against 0.54 J/m²). The dipole is unchecked. Where two metals' barriers were calculated to differ by 0.65 eV or more, the measured difference was typically a third of that, so a ranking of metals is the calculation's, and may not hold in real contacts. The 25 electron barriers that were calculated at 0.6 eV or less, with 1.5 eV or more for holes, were 0.5 eV too low on average. About a fifth of the library was added after this comparison: most of its magnets, ordered alloys and semimetals, every crystal of over 24 atoms, and those with Pr, Nd or a noble gas. Eleven electron barriers with those metals, seven of them Cr's, were then 0.77 eV off, or 0.43 without Cr on BN, which was 2.2 eV too low. Three more were stopped unfinished.", "properties": {"electron barrier": {"bar": "missed, with an error in a change of substrate of 0.63 eV, against a bar of 0.40 and 1.31 for predicting no change", "least_change_taken_as_resolved": "0.65 eV"}, "hole barrier": {"bar": "missed, with an error in a change of substrate of 0.80 eV, against a bar of 0.40 and 1.71 for predicting no change", "least_change_taken_as_resolved": "0.8 eV"}}, "failed": {"a barrier's change between two metals on one substrate": "an error of 0.44 eV, against a bar of 0.40 and 0.38 for predicting no change", "work of separation": "an error in a change of 1.04 J/m², against a bar of 0.45 and 0.54 for predicting no change"}}, "known_limit": "Against measurements of liquid metals on crystals with a gap, this method's works of separation did worse than predicting no change. They are those of ideal, clean faces, and can be many times the measured ones, above all on diamond, SiC and nitrides. Our DFT code often warns that a k-mesh, which is shifted off Γ, lacks the crystal's symmetry. For 107 bulk crystals with that warning, the HSE06 gaps were within 0.1 eV of VASP's. Its effect on the slabs is untested.", "warnings": ["Nothing tests how far the two crystals would react in time, or whether this interface could be grown. Other faces, endings or oxygen contents can give very different values."], "caution": "Some of these results are doubtful; see the notes after them.", "substrate": {"formula": "Ge", "space_group": "Fd-3m", "lattice_lengths_A": [5.658, 5.658, 5.658], "face": "(111)", "cells_in_the_ending": 1, "outer_planes_before_relaxing": "Ge, Ge at 0.8 Å", "hse06_gap_eV": 0.67, "r2scan_rvv10_gap_without_spin_orbit_coupling_eV": 0.44, "spin_orbit_coupling_included": true, "bare_ionisation_energy_eV": 4.59, "bare_electron_affinity_eV": 3.92}, "film": {"formula": "Ni2B", "space_group": "I4/mcm", "lattice_lengths_A": [4.922, 4.922, 4.195], "face": "(110)", "cells_in_the_ending": 1, "outer_planes_before_relaxing": "Ni₂, Ni at 1.2 Å, B₂ at 1.7 Å, Ni at 2.3 Å", "on_the_relaxed_bare_face": "each element's outermost atom lies at a depth of 0.0 Å for Ni and 1.7 Å for B", "note": "The lattice lengths are the unstrained crystal's, and the bare levels the strained film's.", "bare_work_function_eV": 4.82}, "fit": "1 cell of Ni₂B(110) on 1 of Ge(111), with [1-11] along [10-1], in 13.9 Å² and 39 atoms; the film is strained by −0.5% and −4.6% in the plane and +2.4% along its normal", "values": {"electron_barrier_eV": 0.28, "hole_barrier_eV": 0.39, "work_of_separation_J_per_m2": 3.36, "shortest_distance_across_A": 2.41, "interface_dipole_eV": 0.62}, "standard_errors": {"electron_barrier_eV": 0.2, "hole_barrier_eV": 0.2, "interface_dipole_eV": 0.2}, "definitions": {"electron_barrier_eV": "The substrate's conduction edge less the Fermi level.", "hole_barrier_eV": "The Fermi level less the substrate's valence edge.", "work_of_separation_J_per_m2": "The energy to part the interface into two relaxed slabs, with the film still strained.", "shortest_distance_across_A": "The shortest distance between an atom of the substrate and one of the film.", "interface_dipole_eV": "How far joining raises the film's levels against the substrate's, from where a common vacuum level puts them.", "standard_errors": "Rough allowances for tied endings, a field in a slab, charge in r²SCAN's bands or a semimetal's gap on the k-mesh. They aren't statistical, and leave out the method's own error."}, "search": ["the learned potential PET-MAD, with D3's dispersion, relaxed 32 placings of 2 pairs of endings, and has a work of separation of 3.42 J/m² for this one", "Ge ends, before relaxing and in one cell of its face, in Ge, Ge at 0.8 Å", "Ni₂B ends, before relaxing and in one cell of its face, in Ni₂, Ni at 1.2 Å, B₂ at 1.7 Å, Ni at 2.3 Å", "the far face of Ge, away from the interface, is capped with hydrogen, which the count of atoms includes"], "other_endings": [], "bonding": "shortest distance across 2.41 Å (Ni–Ge, the film's atom first); contacts within 1.17 times their covalent radii and 0.7 Å of both atoms' shortest: Ni–Ge 43.3 per nm² at 2.41–2.83 Å", "structure": {"cell_A": [[4.001, 0.0, 0.0], [-2.0, 3.465, 0.0], [0.0, 0.0, 50.4]], "symbols": "Ge Ge Ge Ge Ge Ge Ge Ge Ge Ge Ge Ge Ge Ge H Ni B B Ni Ni Ni Ni B B Ni Ni Ni Ni B B Ni Ni Ni Ni B B Ni Ni Ni", "substrate_atoms": 15, "positions_from_the_learned_potential_A": [[2.01, 1.16, 8.52], [0.01, 2.31, 9.3], [0.01, 2.31, 11.74], [0.01, 0.0, 12.57], [0.0, 0.0, 15.01], [2.0, 1.15, 15.83], [2.0, 1.15, 18.28], [0.0, 2.31, 19.1], [0.0, 2.31, 21.55], [0.0, 0.0, 22.36], [1.98, 3.45, 24.82], [1.98, 1.14, 25.65], [2.02, 1.19, 28.1], [-0.04, 2.29, 29.16], [2.01, 1.16, 6.98], [-0.2, 2.15, 43.42], [2.8, 0.41, 42.86], [1.8, 2.15, 42.86], [0.8, 0.41, 42.3], [0.79, 2.72, 41.08], [2.81, 1.57, 41.07], [0.8, 0.41, 39.93], [1.8, 2.15, 39.31], [2.8, 0.41, 39.32], [-0.2, 2.15, 38.71], [1.8, 0.99, 37.54], [1.8, 3.3, 37.54], [-0.2, 2.15, 36.37], [2.8, 0.41, 35.76], [1.8, 2.14, 35.76], [0.8, 0.41, 35.16], [0.79, 2.72, 33.98], [2.81, 1.57, 33.99], [0.8, 0.42, 32.83], [1.8, 2.14, 32.23], [2.79, 0.42, 32.23], [-0.22, 2.14, 31.52], [1.77, 0.98, 30.46], [1.78, 3.3, 30.55]], "relaxed_positions_A": [[2.01, 1.16, 8.52], [0.01, 2.31, 9.3], [0.01, 2.31, 11.74], [0.01, 0.0, 12.57], [0.0, 0.0, 15.01], [2.0, 1.15, 15.83], [2.0, 1.15, 18.28], [0.0, 2.31, 19.1], [0.0, 2.31, 21.55], [0.0, 0.0, 22.36], [1.97, 3.44, 24.82], [1.97, 1.13, 25.63], [2.08, 1.31, 28.08], [0.04, 2.37, 29.12], [2.01, 1.16, 6.98], [-0.21, 2.14, 43.44], [2.79, 0.4, 42.87], [1.79, 2.14, 42.88], [0.79, 0.4, 42.31], [0.79, 2.71, 41.1], [2.8, 1.56, 41.09], [0.79, 0.4, 39.95], [1.79, 2.14, 39.33], [2.79, 0.4, 39.34], [-0.21, 2.14, 38.73], [1.79, 0.98, 37.56], [1.8, 3.29, 37.56], [-0.21, 2.14, 36.39], [2.79, 0.4, 35.78], [1.79, 2.13, 35.78], [0.79, 0.4, 35.18], [0.78, 2.71, 33.99], [2.8, 1.56, 34.0], [0.79, 0.4, 32.85], [1.8, 2.11, 32.24], [2.78, 0.42, 32.24], [-0.21, 2.13, 31.52], [1.79, 0.97, 30.45], [1.79, 3.29, 30.58]], "largest_force_eV_per_A": 0.048}, "spins_of_the_dangling_bonds": ["from a start with parallel spins, and in our DFT code's spheres, the one atom with a dangling bond on Ge's joining face keeps 0.21 µB when it's bare, and next to none in the joined cell", "spin on the dangling bonds of its joining face lowers Ge's bare slab by 0.11 J/m²", "starting the dangling bonds with spin lowers the joined cell by next to nothing"], "notes_on_the_results": {"warnings": ["Alone, the slab of Ge has states deep in its gap, as a face that isn't fully reconstructed does. Its bare levels, the dipole and the work may therefore be far from a real surface's, and so may the line-up where the crystals hardly bond.", "The Fermi level has reached r²SCAN's own conduction band, whose carriers hold it back, so the barriers are less sure. The edges are read just behind the relaxed atoms.", "The dangling bonds' spins were started only in the collinear ways that the method names, on structures that were found without them. r²SCAN often favours magnetism too much, and the real face may have none.", "DFT also relaxed another pair of endings, which ranked 0.68 J/m² behind before those spins were tried. That is more than the spins are likely to make up, so it wasn't run with them, and its values aren't given."]}, "run_times": ["structure search with the learned potential PET-MAD and D3 (39 atoms): 110 s on 16 vCPUs (AMD EPYC).", "r²SCAN+rVV10 potentials and edges of a bulk crystal in our DFT code (2 atoms): 3 s on 16 vCPUs (AMD EPYC).", "HSE06 band edges of a bulk crystal in our DFT code (2 atoms): 4 s on 16 vCPUs (AMD EPYC).", "r²SCAN+rVV10 relaxation of a slab in our DFT code, 5 runs (15 to 39 atoms): 28 to 353 s each on 16 vCPUs (AMD EPYC, Intel Xeon).", "r²SCAN+rVV10 single point of a slab in our DFT code, 5 runs (15 to 39 atoms): 23 to 177 s each on 16 vCPUs (AMD EPYC, Intel Xeon).", "r²SCAN+rVV10 single point of a slab, from further starts of its spins, in our DFT code, 2 runs (15 to 39 atoms): 38 to 281 s each on 16 vCPUs (AMD EPYC).", "HSE06 band edges of Ge, at listed points and over the zone, in our DFT code (2 atoms): 8 s on 16 vCPUs (AMD EPYC)."]}